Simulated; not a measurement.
{"property": "nucleation of a metal on a surface: a small cluster, flat against heaped", "metal": "Zn", "atoms": 4, "substrate": "Ru(0001), with a quarter layer of O in hcp hollows (2×2)", "series": ["Zn clusters on Ru(0001), with a quarter layer of O in hcp hollows (2×2), by the number of atoms", "Clusters of 4 atoms on Ru(0001), with a quarter layer of O in hcp hollows (2×2), by the metal", "Clusters of 4 Zn atoms, by the substrate"], "slab": "The slab was cut from the bulk crystal, with 4 atomic layers. The lowest 2 are held at the bulk's places. Its cell has 68 atoms.", "method": "Plane-wave PAW DFT, with a dipole correction, a 3×3 k-mesh and 0.15 eV of Gaussian smearing, from which the energies are extrapolated to none. r²SCAN+rVV10 (cutoff 570 eV) chose the structures. RPBE (510 eV) and PBEsol (510 eV) relaxed those again wherever they give a value, with no wider search. All are on r²SCAN+rVV10's lattice. In the DFT code each final energy had a search for lower electronic states with collinear spins, which doesn't try every magnetic order. There is no spin–orbit, zero-point or thermal term, and no vibrations were calculated. The free atom is in each method's lowest state, which needn't be the real atom's.", "search": "The learned potentials PET-MAD-S v1.6.0 and PET-OMat-S v1.0.0 (with D3) and a third one relaxed 450 random, grown and altered starts, and any that split or came within 4.3 Å of its periodic image was dropped. r²SCAN+rVV10 at 450 eV on a 2×2 k-mesh shifted off Γ began to relax 16 of their low structures, and went on with 8, of which 4 had the full settings. A potential also chose some of the relaxations' steps, but every structure here ends on DFT's own forces (at most 0.06 eV/Å, or 0.08 in the other relaxed methods).", "definitions": "A cluster is heaped if an atom sits on top of others, or stands over 1.2 Å above one and clearly further from the slab, so an upright one counts. Any other is called flat, and can be tilted, puckered or even three-dimensional. Either may be a saddle. One under which a bond of the slab has parted counts apart, as reacted. Reactions, alloying and defects weren't searched for. But for their difference, the energies are of the lower of flat and heaped, and a positive binding is a gain.", "known_errors": "This method missed our own marks against measurements. In r²SCAN+rVV10, dimers' binding on metals had a median error of 47% (0.09 eV; always guessing the measured median gives 34%), too strong in 6 of 14, with the right sign in 10 of 11 changes over 0.1 eV. Lone atoms' binding, nearly all on metals, had a median error of 26% (0.53 eV; always guessing the measured median gives 15%), too strong in 21 of 26, with the right sign in 48 of 62 changes over 0.1 eV. Whether the flat cluster of six is the lower gave the observed wetting in 50 of 59 pairs, and wrongly said 'wets' in 9 and 'does not wet' in 0, while guessing that metals alone are wetted gets 50. No nitride, silica or passivated face was among these. A search of twice the effort from another seed, on 25 random pairs of this sort, ended over 0.1 eV lower for 8 of 129 structures and as much higher for 1 (by at most 1.2 eV, or 11% of that one's binding against free atoms). It found 6 forms that the first hadn't, and missed 3. With a denser mesh (and a metal one layer thicker) or a wider sheet, the binding per atom of 12 clusters of four against free atoms moved by at most 0.09 eV (2%). Heaped less flat moved by at most 0.11 eV (10% of its mean size), but for one case whose new search missed the lowest heap, by 2.0 eV.", "doubts": ["Some of these results are doubtful; see the notes after them."], "energies_eV": {"binding per atom, against lone adatoms": {"r²SCAN+rVV10": 0.22, "RPBE": 0.11, "PBEsol": 0.18}, "binding of the last atom, against a lone adatom": {"r²SCAN+rVV10": 0.41, "RPBE": 0.21, "PBEsol": 0.32}, "energy per atom over the bulk metal": {"r²SCAN+rVV10": -0.02, "RPBE": -0.03, "PBEsol": -0.03}, "binding per atom, against free atoms": {"r²SCAN+rVV10": 1.71, "RPBE": 0.77, "PBEsol": 1.61}, "binding against two clusters, of 2 and 2 atoms": {"r²SCAN+rVV10": 0.2, "RPBE": 0.13, "PBEsol": 0.15}}, "agreement_on_the_sign": {"binding per atom, against lone adatoms": "all 3 methods agree"}, "reacted_over_the_lowest_intact_in_r²SCAN+rVV10_eV": -0.91, "structures_in_r²SCAN+rVV10": {"surface_cell_ang": [[10.79, 0.0], [-5.39, 9.34]], "flat": {"shape": "planar", "raised_atoms": 0, "distances_between_neighbours_ang": [2.51, 2.53, 2.6], "each_atom's_nearest_in_the_slab_ang": ["Ru 2.51, Ru 2.60, Ru 2.69, O 2.82", "Ru 2.57, Ru 2.66, Ru 2.68, O 2.89", "Ru 2.58, Ru 2.66, Ru 2.76, O 2.80", "Ru 2.51, Ru 2.62, Ru 2.64"], "heights_over_the_clean_slab's_highest_atom_but_H_ang": [0.92, 0.99, 1.01, 0.92], "largest_move_of_a_slab_atom_but_H_ang": 0.15, "bader_charge_e": 1.01, "atoms'_Hirshfeld_moments_muB": [0.0, 0.0, 0.0, 0.0], "moment_of_the_cell_muB": 0.0, "work_function_eV": 4.4, "binding_within_the_cluster_lifted_off_and_frozen_eV": 0.25, "binding_of_that_frozen_cluster_to_the_slab_eV": 6.58, "distance_to_its_periodic_image_ang": 4.6, "atoms_from_its_middle_ang": ["Zn -3.05 -1.49 -0.04", "Zn -1.56 0.54 0.03", "Zn 1.04 0.44 0.05", "Zn 3.57 0.51 -0.04"], "nearest_slab_atoms_ang": ["Ru 2.40 -0.17 -2.16", "Ru -2.98 -0.13 -2.15", "Ru -0.27 -0.12 -2.10", "Ru -4.28 -2.55 -2.07", "Ru 5.14 -0.09 -2.05", "Ru 3.84 2.18 -2.08", "Ru -1.56 2.17 -2.07", "Ru -1.68 -2.56 -2.10", "Ru 1.00 2.17 -2.10", "O -0.24 -1.85 -0.92", "O -5.72 -1.77 -0.89", "O 2.41 3.03 -0.92", "O -3.01 3.00 -0.93"]}, "heaped": {"shape": "planar", "raised_atoms": 1, "distances_between_neighbours_ang": [2.39, 2.47, 2.48, 2.75, 3.1], "each_atom's_nearest_in_the_slab_ang": ["O 1.96", "Ru 2.55, Ru 2.56, Ru 2.66, O 2.78", "O 2.07", "O 3.83"], "heights_over_the_clean_slab's_highest_atom_but_H_ang": [1.94, 0.91, 1.01, 2.82], "largest_move_of_a_slab_atom_but_H_ang": 0.2, "bader_charge_e": 1.11, "atoms'_Hirshfeld_moments_muB": [0.0, 0.0, 0.0, 0.0], "moment_of_the_cell_muB": 0.0, "work_function_eV": 4.23, "binding_within_the_cluster_lifted_off_and_frozen_eV": 0.29, "binding_of_that_frozen_cluster_to_the_slab_eV": 5.04, "distance_to_its_periodic_image_ang": 7.3, "atoms_from_its_middle_ang": ["Zn 1.78 -0.54 0.27", "Zn 0.57 1.35 -0.76", "Zn -1.83 0.02 -0.66", "Zn -0.52 -0.83 1.15"], "nearest_slab_atoms_ang": ["O 2.18 -1.17 -1.54", "O -3.34 -1.07 -1.55", "Ru 0.80 2.86 -2.80", "Ru -0.62 0.51 -2.86", "Ru 2.12 0.57 -2.77", "Ru -3.33 0.60 -2.80", "O -0.64 3.70 -1.64", "Ru -1.88 -1.86 -2.80"]}, "reacted": {"shape": "planar", "distances_between_neighbours_ang": [2.76, 2.76, 2.77, 2.79, 2.79], "each_atom's_nearest_in_the_slab_ang": ["O 1.95", "O 1.90", "O 1.95", "Ru 2.54, Ru 2.55, Ru 2.56"], "heights_over_the_clean_slab's_highest_atom_but_H_ang": [0.94, 0.9, 0.94, 0.9], "slab_bonds_parted": {"O–Ru": 3}, "largest_move_of_a_slab_atom_but_H_ang": 2.01, "bader_charge_e": 1.86, "atoms'_Hirshfeld_moments_muB": [0.0, 0.0, 0.0, 0.0], "moment_of_the_cell_muB": 0.0, "work_function_eV": 4.66, "distance_to_its_periodic_image_ang": 7.0, "atoms_from_its_middle_ang": ["Zn 0.68 -1.20 0.02", "Zn 2.10 1.21 -0.02", "Zn -0.70 1.19 0.02", "Zn -2.08 -1.21 -0.02"], "nearest_slab_atoms_ang": ["O 0.76 0.44 1.08", "Ru 3.23 1.87 -2.14", "Ru -0.81 -0.47 -2.10", "Ru -2.16 -2.76 -2.05", "Ru -3.46 -0.49 -2.05", "Ru 0.56 1.96 -2.12", "Ru 1.98 -0.49 -2.12", "Ru 0.58 -2.74 -2.10", "Ru -2.08 1.87 -2.10", "O -2.13 -4.40 -0.90", "O -4.88 0.36 -0.90"]}}, "lone_adatom": {"binding_against_the_free_atom_eV": {"r²SCAN+rVV10": 1.48, "RPBE": 0.66, "PBEsol": 1.43}, "in_r²SCAN+rVV10": {"each_atom's_nearest_in_the_slab_ang": ["Ru 2.46, Ru 2.70, Ru 2.70"], "heights_over_the_clean_slab's_highest_atom_but_H_ang": [0.92], "largest_move_of_a_slab_atom_but_H_ang": 0.07, "bader_charge_e": 0.33, "atoms'_Hirshfeld_moments_muB": [0.0], "moment_of_the_cell_muB": 0.0, "work_function_eV": 4.82}}, "free_atom's_unpaired_electrons": {"r²SCAN+rVV10": 0.0, "RPBE": 0.0, "PBEsol": 0.0}, "bulk_metal_cohesive_energy_eV": {"r²SCAN+rVV10": 1.69, "RPBE": 0.74, "PBEsol": 1.58}, "clean_slab_in_r²SCAN+rVV10": {"work_function_eV": 5.3}, "other_runs": "Those of the lone adatom, the clean slab and the other references are in this pair's record of two atoms, and each smaller cluster's in its own.", "notes_on_the_results": {"doubts": ["With 4 Zn, a heaped structure that was about 0.8 eV lower on the rough settings didn't keep that form as it was relaxed further. So the heaped one that is left lies high, and the energies that would rest on it are left out.", "With 4 Zn a learned potential gave a lower structure that came too near its periodic image, such as an endless chain, so a larger cell may hold a lower and longer shape.", "With 4 Zn a reacted structure lies lower in r²SCAN+rVV10, so the intact ones that the energies use are only metastable.", "The clean slab is magnetic in r²SCAN+rVV10, which may be an artefact, and the energies there include whatever of that magnetism the metal quenches."]}, "run_times": ["relaxations with a learned potential, and not DFT, 4 runs (72 atoms): 2 to 19 s each on one shared H100.", "search for a cluster's structures on the learned potential PET-MAD-S v1.6.0 (72 atoms): 481 s on 8 vCPUs (AMD EPYC).", "search for a cluster's structures on the learned potential PET-OMat-S v1.0.0 (72 atoms): 273 s on 8 vCPUs (AMD EPYC).", "r²SCAN+rVV10 points of a first look at a cluster, in the DFT code, 8 runs (72 atoms): 10 to 15 s each on one H100.", "r²SCAN+rVV10 points of a first look at a cluster (first steps chosen on PET-MAD-S v1.6.0, corrected to them), in the DFT code, 4 runs (72 atoms): 17 to 35 s each on one H100.", "r²SCAN+rVV10 points of a first look at a cluster (first steps chosen on PET-OMat-S v1.0.0, corrected to them), in the DFT code, 4 runs (72 atoms): 16 to 20 s each on one H100.", "r²SCAN+rVV10 points that relax a cluster, with the search for lower states (first steps chosen on PET-OMat-S v1.0.0, corrected to them), in the DFT code (72 atoms): 63 s on one H100.", "r²SCAN+rVV10 points that relax a cluster, with the search for lower states (first steps chosen on PET-MAD-S v1.6.0, corrected to them), in the DFT code (72 atoms): 158 s on one H100.", "r²SCAN+rVV10 points that relax a cluster, with the search for lower states, in the DFT code, 2 runs (72 atoms): 80 to 84 s each on one H100.", "r²SCAN+rVV10 points that relax a cluster (first steps chosen on PET-OMat-S v1.0.0, corrected to them), in the DFT code (72 atoms): 35 s on one H100.", "RPBE points that relax a cluster, with the search for lower states (first steps chosen on PET-OMat-S v1.0.0, corrected to them), in the DFT code (72 atoms): 34 s on one H100.", "PBEsol points that relax a cluster, with the search for lower states (first steps chosen on PET-OMat-S v1.0.0, corrected to them), in the DFT code (72 atoms): 26 s on one H100.", "r²SCAN+rVV10 single points of a cluster lifted off its slab, with the search for lower states, in the DFT code, 2 runs (4 atoms): 10 to 11 s each on one H100.", "RPBE points that relax a cluster, with the search for lower states, in the DFT code (72 atoms): 43 s on one H100.", "PBEsol points that relax a cluster, with the search for lower states, in the DFT code (72 atoms): 26 s on one H100."]}